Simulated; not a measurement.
{"film": "amorphous In–Ga–Zn oxide (In:Ga:Zn = 4:1:1)", "defect": "a doubly ionised oxygen vacancy", "series": "Oxygen vacancies in whole cells of amorphous In–Ga–Zn oxides, from film to film", "method": "Plane-wave PAW DFT in our DFT code, at the one k-point (¼, ¼, ¼) and at the film's own fixed lattice. r²SCAN found the structures, with the middle of a smooth cutoff at 330 eV in the searches and then at 540 eV. HSE06, DD-PBE0 and HISS are single points at those structures, at 510 eV. DD-PBE0 has 1/ε∞ = 0.257 of exact exchange, by the film's calculated ε∞, and HISS is a double range-separated hybrid. An even number of electrons was relaxed without spin, and then tested for a lower magnetic state in r²SCAN, but not in the hybrids. \"HSE06, relaxed\" has each structure converged again in HSE06. The search alone was at the k-point (½, ½, ½). A site is named by the metals about its O in the perfect film. A vacancy's site is the O's place that is left over when all O are matched to those by the least movement. The vacancy was relaxed at every O, and again with each near O halfway into it. Further starts came from a learned potential, which relaxed nine hard shakes at every O, and annealed the 16 lowest sites for 16 ps at up to 900 K. The neutral vacancy was relaxed at every O and about the lowest ionised forms, with metals drawn together, but had no anneal of its own, which may raise the level. A neutral form counts only if it keeps its electrons, though one that gives them to the conduction band may lie lower. A minimum or a hop wasn't kept if its atoms that move over 0.5 Å (16 or more, for a neutral form) form a chain across the cell, and so join their own images. A glass can relax for good when it's disturbed. So at low or limiting minima the defect was undone and the film relaxed, and any gain of over 0.05 eV was added back there, and at each minimum that is nearer to that film than to the first. That test can miss a gain, so a low site may still owe some of its depth to one. It can also find a gain that a form hadn't taken, which puts that form too high. A vacancy's O was put back in its own place and in other holes, 24 of them for the lowest sites. Hops between those minima were then tried in rounds, the likeliest to carry the flow first, by nudged elastic bands, and each saddle was converged and relaxed down both sides. It gets the lesser of their gains, and lies no lower than either. A converged elastic band also joins its own ends, at its top, and a low one that failed to was run longer, with twice the images. A band can step over a narrow saddle or a gain, or pass through a minimum or a hop that spans the cell, and so may join its ends too low. A minimum's chain across the cell was counted from the first film. But once the search had ended, up to two refused minima of charge +2 were tested further, if they lay over 0.05 eV under the lowest and had no chain as counted from a film that had relaxed for good. Each was kept if it stayed that low after more tests for a gain, and also after allowing for its change against plain vacancies in a cell four times as large. A gain that those tests found was also added back at any kept minimum that is nearer to its film than to every earlier one. The long-range barrier is the top of the lowest way that was found from a site to its own periodic image, over the cell's lowest site, without the zero-point energy. The diffusivity D is that of one defect in equilibrium on the whole periodic network, as the mean of three axes. The search aims at the lowest way in any direction, so D is often that of one channel, which repeats from cell to cell. Rates are from harmonic transition-state theory with quantum modes and no thermal expansion, times Skodje and Truhlar's tunnelling factor for a parabolic barrier. A prefactor is one saddle's rate divided by exp(−barrier/kT), so it includes the zero-point energy, which the barrier leaves out. Every method's rate has r²SCAN's prefactor, in which any other mode within 15 cm⁻¹ of zero counts as 15. The modes are the whole cell's, at the search's settings. A site's share of the time includes its vibrations' free energy, and a rate from the lowest site counts only for that site's share. Only the sites and saddles that matter most were converged at 540 eV, and have their own hybrids and modes. The rest keep the search's energies, moved as those moved on average, though a hybrid can reorder them by a few tenths of an eV. A linear fit of ours, of the hybrids' energies to interatomic distances, then picked any further minima of charge +2 that a hybrid might put under the lowest, and up to three of those were converged too. One was passed over if it lay in another relaxed film, or if its own or a neighbour's undoing showed a gain in r²SCAN, or by that fit one of over half its depth in a hybrid. No value is the fit's. It also picked saddles to converge, where their assumed heights made a hybrid's way across seem too low or too high. A step's free energy is never taken as lower than that of either end. Where unconverged minima more than halved D in that way, the weightiest were converged too. A missed hop would make D too low, and a missed deeper site too high. A real film also has rarer and deeper sites than one cell, and other defects that trap, so fewer defects should move more slowly there. A formation energy has the Fermi level at the same method's conduction edge, with the atoms at rest, counts O from ½O₂ and H from ½H₂, and has Kumagai and Oba's correction for a charge's images, as the mean over the cell's converged structures at that charge. The level is the Fermi level at which the lowest forms that were found at the two charges tie, wherever they lie in the cell. It's counted from that edge, so one in the gap is negative. D is the vacancy's, as the net flow of O that it carries, and not a tracer's. D at the edge is for the Fermi level at the conduction edge, if the ionised vacancy freely becomes the cell's lowest neutral one, which is assumed not to move. That one's hops would raise it, and a lower neutral form would lower it. It leaves out the charge +1, and the change in vibrations between those two. In, Ga and Zn count as bonded to O within 2.65, 2.35 and 2.5 Å, and to H within 2.45, 2.2 and 2.25. A bond to O is broken or made if it passes that by 0.15 Å on both sides.", "film's_making": "The film is modelled by 7 cubic, periodic and stoichiometric cells of 174 atoms, with no surface and no hydrogen of their own. A learned potential cooled each from a melt, at 10 K/ps from 1,900 to 700 K, at no pressure. 1 more of this film's cells was dropped for beginning to crystallise. r²SCAN relaxed the cells to zero pressure, though a cube keeps a shear stress of about 1 GPa, and aged them: it put a vacancy (neutral, and +2) or a proton at each O, or a hydride beside each metal atom, relaxed, undid that and relaxed again, and kept any form that was over 0.04 eV lower with no O–O or metal–metal bond. A wider search can still find lower ones. A sputtered or ALD film isn't made so, and its structure may differ.", "known_errors": "An ionised vacancy's change fills much of so small a cell, so one cell's figures are rough. In six cells of different compositions, r²SCAN's search went on with more starts at every O, about 65% more hops and a longer anneal at 1,000 K. That found a lower way across in three, by 0.10 to 0.32 eV, and moved the barrier by 0.13 eV (root mean square; 9%) and D at 300 °C by 0.9 of a decade. In 12 cells the lowest site and the two weightiest saddles were converged again in a cell eight times as large, in r²SCAN at the lower cutoff and with no new search. The heights of 19 saddles moved by 0.27 eV (root mean square; 19% of the mean barrier), and by up to 0.8, while 5 didn't converge. None of those cells was of lowered density. A minimum that is nearer to several relaxed films than to the first takes the greatest of their gains, which may be too much. At the search's own sites every method takes r²SCAN's gain, which the lowest has in about a third of the cells. Some of a site's depth in a hybrid may be a gain of the film's that r²SCAN lacks. The remaining tests were of single hops in such films. At the full cutoff and with opposite finite differences, 12 hops' r²SCAN prefactors moved by 0.08 of a decade (root mean square; 20%), but the harmonic approximation itself wasn't tested. At the same structures, 31 r²SCAN barriers differed in VASP by 0.05 eV (root mean square; 6%). Against the RPA at the same structures, 36 barriers of defects with H were on average 12% lower in r²SCAN, and 7 to 8% in HSE06 and DD-PBE0, while HISS's scattered by 12%. For 24 of bare vacancies, the root mean square difference was 5% in HSE06 and DD-PBE0, 10% in r²SCAN and 14% in HISS.", "lab_check": "We found no measured barrier or rate that is known to be this defect's, so these values are unchecked. Models of films' anneals and transistors' drift that were built on like calculations have missed their tests against measurements.", "cell": {"name": "cell 4", "atoms": "In48 Ga12 Zn12 O102", "side_Å": 13.05, "film's_density_g/cm³": 6.37, "defects_per_cm³": "5e+20"}, "search": "728 relaxations and 630 tried hops gave 489 minima and 295 saddles that were kept. Of those, 5 sites and 13 tops were converged at 540 eV and kept, which in r²SCAN at 300 °C have 91% of the defect's time and 88% of the resistance. The main ones are given.", "lowest_sites": [{"site": "O 138 (In2Zn)", "film's_change": {"furthest_move": "Zn by 1.82 Å", "move_over_0.5_Å": "2 Zn, 10 O, 2 In and 1 Ga", "bonds_broken": "4 In–O, 2 Ga–O and 3 Zn–O", "bonds_made": "5 In–O, 1 Ga–O and 6 Zn–O"}, "over_the_lowest_eV": {"r²SCAN": 0.0, "HSE06": 0.01, "DD-PBE0": 0.01, "HISS": 0.04, "HSE06, relaxed": 0.01}, "share_of_the_defect's_time_in_r²SCAN": {"100 °C": "30%", "400 °C": "20%"}, "notes": ["Here or in a minimum beside it the film itself has relaxed for good, for which 0.25 eV, from the search, was added to every method's energy."]}, {"site": "O 138 (In2Zn)", "film's_change": {"furthest_move": "Zn by 1.85 Å", "move_over_0.5_Å": "3 Zn, 10 O, 2 In and 1 Ga", "bonds_broken": "4 In–O, 2 Ga–O and 4 Zn–O", "bonds_made": "5 In–O, 1 Ga–O and 6 Zn–O"}, "over_the_lowest_eV": {"r²SCAN": 0.01, "HSE06": 0.0, "DD-PBE0": 0.0, "HISS": 0.0, "HSE06, relaxed": 0.0}, "share_of_the_defect's_time_in_r²SCAN": {"100 °C": "17%", "400 °C": "13%"}, "notes": ["Here or in a minimum beside it the film itself has relaxed for good, for which 0.25 eV, from the search, was added to every method's energy."]}, {"site": "O 138 (In2Zn)", "film's_change": {"furthest_move": "Zn by 1.83 Å", "move_over_0.5_Å": "2 Zn, 9 O, 2 In and 1 Ga", "bonds_broken": "5 In–O, 1 Ga–O and 3 Zn–O", "bonds_made": "4 In–O, 1 Ga–O and 6 Zn–O"}, "over_the_lowest_eV": {"r²SCAN": 0.01, "HSE06": 0.01, "DD-PBE0": 0.02, "HISS": 0.07, "HSE06, relaxed": 0.01}, "share_of_the_defect's_time_in_r²SCAN": {"100 °C": "37%", "400 °C": "26%"}, "notes": ["Here or in a minimum beside it the film itself has relaxed for good, for which 0.25 eV, from the search, was added to every method's energy."]}, {"site": "O 138 (In2Zn)", "film's_change": {"furthest_move": "O by 1.58 Å", "move_over_0.5_Å": "5 O, 3 Zn and 4 In", "bonds_broken": "3 In–O, 1 Ga–O and 5 Zn–O", "bonds_made": "4 In–O and 4 Zn–O"}, "over_the_lowest_eV": {"r²SCAN": 0.11, "DD-PBE0": 0.37}, "share_of_the_defect's_time_in_r²SCAN": {"100 °C": "14%", "400 °C": "27%"}}], "lowest_way_across_in_r²SCAN": {"steps": 13, "sites": "O 74 (In3), O 77 (In3Ga), O 141 (In2Ga2), O 110 (In3Zn), O 138 (In2Zn), O 156 (In4), O 74 (In3)"}, "limiting_steps": [{"step": "the film rearranges about the defect", "top": "a saddle", "sites": ["In3Ga", "In2Ga2"], "O_moves_Å": 1.25, "film's_change": {"furthest_move": "O by 1.25 Å", "move_over_0.5_Å": "3 O", "bonds_broken": "1 In–O, 1 Ga–O and 1 Zn–O", "bonds_made": "2 In–O"}, "moving_O's_metals": "Ga at 1.83 Å (4 O), In at 2.11 Å (5 O), In at 2.22 Å (6 O)", "imaginary_wavenumber_cm⁻¹": 50, "over_the_lowest_site_eV": {"r²SCAN": 1.23}, "prefactor_from_r²SCAN's_lowest_site_THz": {"100 °C": 1100.0, "200 °C": 770.0, "300 °C": 640.0, "400 °C": 570.0}, "share_of_the_network's_resistance_in_r²SCAN": {"100 °C": "33%", "400 °C": "48%"}, "notes": ["Here, a run in relaxed HSE06 failed."]}, {"step": "O moves into the vacancy", "top": "a saddle", "sites": ["In2Zn", "In3"], "O_moves_Å": 1.47, "film's_change": {"furthest_move": "O by 1.51 Å", "move_over_0.5_Å": "3 O and 1 Zn", "bonds_broken": "2 In–O", "bonds_made": "2 In–O, 1 Ga–O and 2 Zn–O"}, "imaginary_wavenumber_cm⁻¹": 122, "over_the_lowest_site_eV": {"r²SCAN": 1.31}, "prefactor_from_r²SCAN's_lowest_site_THz": {"100 °C": 2800.0, "200 °C": 1800.0, "300 °C": 1500.0, "400 °C": 1300.0}, "share_of_the_network's_resistance_in_r²SCAN": {"100 °C": "19%", "400 °C": "5%"}}, {"step": "O moves into the vacancy", "top": "a saddle", "sites": ["In3", "In4"], "film's_change": {"furthest_move": "O by 2.13 Å", "move_over_0.5_Å": "8 O, 1 In and 1 Zn", "bonds_broken": "5 In–O and 2 Zn–O", "bonds_made": "5 In–O"}, "moving_O's_metals": "In at 2.03 Å (5 O), In at 2.05 Å (5 O)", "atoms_within_3.5_Å_of_the_moving_O_xyz": "O 0.00 0.00 0.00; In -0.50 -1.96 0.19; In -0.22 1.47 1.41; O 1.10 -2.11 -1.25; In 2.50 -0.67 -0.74; O 1.00 2.65 0.17; O 1.62 0.45 -2.36; In -2.94 0.30 0.20; O -2.25 -1.41 1.39; O -2.01 2.24 0.56; Zn 0.35 -1.16 -2.85; O 3.14 0.51 0.74; In 1.35 2.42 -1.81; O 0.43 -1.32 3.10", "imaginary_wavenumber_cm⁻¹": 135, "over_the_lowest_site_eV": {"r²SCAN": 1.32}, "prefactor_from_r²SCAN's_lowest_site_THz": {"100 °C": 2400.0, "200 °C": 1600.0, "300 °C": 1200.0, "400 °C": 1100.0}, "share_of_the_network's_resistance_in_r²SCAN": {"100 °C": "15%", "400 °C": "12%"}}, {"step": "O moves into the vacancy", "top": "a saddle", "sites": ["In4", "In3"], "O_moves_Å": 1.8, "film's_change": {"furthest_move": "O by 1.80 Å", "move_over_0.5_Å": "4 O", "bonds_broken": "3 In–O", "bonds_made": "3 In–O and 2 Zn–O"}, "moving_O's_metals": "In at 2.04 Å (5 O), In at 2.05 Å (5 O)", "imaginary_wavenumber_cm⁻¹": 152, "over_the_lowest_site_eV": {"r²SCAN": 1.29}, "prefactor_from_r²SCAN's_lowest_site_THz": {"100 °C": 560.0, "200 °C": 380.0, "300 °C": 310.0, "400 °C": 270.0}, "share_of_the_network's_resistance_in_r²SCAN": {"100 °C": "8%", "400 °C": "5%"}, "sets_the_barrier_in": ["r²SCAN"]}, {"step": "O moves into the vacancy", "top": "a saddle", "sites": ["In4", "In3"], "O_moves_Å": 1.85, "film's_change": {"furthest_move": "O by 1.85 Å", "move_over_0.5_Å": "6 O, 3 In and 1 Zn", "bonds_broken": "2 In–O and 1 Zn–O", "bonds_made": "5 In–O and 1 Zn–O"}, "moving_O's_metals": "In at 2.00 Å (5 O), In at 2.01 Å (5 O)", "imaginary_wavenumber_cm⁻¹": 83, "over_the_lowest_site_eV": {"r²SCAN": 1.37}, "prefactor_from_r²SCAN's_lowest_site_THz": {"100 °C": 220.0, "200 °C": 170.0, "300 °C": 150.0, "400 °C": 140.0}, "share_of_the_network's_resistance_in_r²SCAN": {"100 °C": "0%", "400 °C": "1%"}, "sets_the_barrier_in": ["HSE06", "DD-PBE0", "HISS", "HSE06, relaxed"]}], "long-range_barrier_eV": {"r²SCAN": 1.29, "HSE06": 1.59, "DD-PBE0": 1.61, "HISS": 1.94, "HSE06, relaxed": 1.6}, "its_range_across_methods": {"eV": 0.65, "percent_of_their_mean": 40}, "that_barrier_plus_the_lowest_site's_formation_energy_eV": {"r²SCAN": 2.39, "HSE06": 2.55, "DD-PBE0": 3.23, "HISS": 3.61, "HSE06, relaxed": 2.6}, "plainly_relaxed_vacancies_over_the_lowest_site_in_r²SCAN_eV": {"least": 0.2, "median": 1.58}, "level_(+2/0)_between_the_lowest_forms,_from_the_conduction_edge_eV": {"r²SCAN": 0.84, "HSE06": 0.77, "DD-PBE0": 0.46, "HISS": 0.6, "HSE06, relaxed": 0.75}, "diffusivity": {"100 °C": {"log10_of_D_in_cm²/s": {"r²SCAN": -16.8, "HSE06": -21.2, "DD-PBE0": -21.4, "HISS": -26.1, "HSE06, relaxed": -21.4}, "range_in_decades": 9.4, "log10_of_D_at_the_edge": "the same"}, "200 °C": {"log10_of_D_in_cm²/s": {"r²SCAN": -13.4, "HSE06": -16.7, "DD-PBE0": -16.9, "HISS": -20.7, "HSE06, relaxed": -16.9}, "range_in_decades": 7.3, "log10_of_D_at_the_edge": "the same"}, "300 °C": {"log10_of_D_in_cm²/s": {"r²SCAN": -11.2, "HSE06": -13.8, "DD-PBE0": -13.9, "HISS": -17.1, "HSE06, relaxed": -14.0}, "range_in_decades": 5.9, "log10_of_D_at_the_edge": "the same"}, "400 °C": {"log10_of_D_in_cm²/s": {"r²SCAN": -9.7, "HSE06": -11.8, "DD-PBE0": -11.9, "HISS": -14.6, "HSE06, relaxed": -11.9}, "range_in_decades": 4.9, "log10_of_D_at_the_edge": "the same"}}, "Arrhenius_fit_of_D": {"activation_energy_eV": {"r²SCAN": 1.18, "HSE06": 1.56, "DD-PBE0": 1.58, "HISS": 1.92, "HSE06, relaxed": 1.57}, "log10_of_D0_in_cm²/s": {"r²SCAN": -0.8, "HSE06": 0.0, "DD-PBE0": 0.0, "HISS": -0.2, "HSE06, relaxed": -0.1}}, "notes": ["The defect was undone at 46 minima of charge +2, and gains of up to 0.25 eV were added back at 106 of all 489. Without that, r²SCAN's barrier in the search would be 1.55 eV and not 1.30.", "At 2 of the converged sites and tops the run in relaxed HSE06 failed or moved away, so the HSE06 single point stands in, plus the others' mean change on relaxing."], "run_times": ["rough r²SCAN relaxations of a search, in our DFT code, 17 runs (174 atoms): 28 to 313 s each on 8 vCPUs (AMD EPYC, Intel Xeon).", "rough r²SCAN searches for saddles, from guesses or nudged elastic bands, with their descents, in our DFT code, 200 runs (173 atoms): 30 to 179 s each on one H200.", "rough r²SCAN searches for saddles, from guesses or nudged elastic bands, with their descents, in our DFT code, 10 runs (173 atoms): 42 to 121 s each on one H100.", "rough r²SCAN relaxations of a search, in our DFT code, 161 runs (174 atoms): 9 to 38 s each on one H200.", "rough r²SCAN relaxations of a search, in our DFT code, 4 runs (174 atoms): 10 to 34 s each on one H100.", "rough r²SCAN nudged elastic bands with twice the images, and their saddles and descents, in our DFT code, 4 runs (173 atoms): 58 to 99 s each on one H200.", "r²SCAN relaxation and single point, in our DFT code, 5 runs (173 atoms): 12 to 22 s each on one H200.", "single points in HSE06, DD-PBE0, HISS, with the search for lower states, in our DFT code, 17 runs (173 atoms): 37 to 62 s each on one H200.", "HSE06 relaxation and single point, in our DFT code, 4 runs (173 atoms): 20 to 31 s each on one H200.", "the whole cell's rough r²SCAN force constants, by finite differences, in our DFT code, 17 runs (173 atoms): 128 to 203 s each on one H200.", "HSE06 relaxation and single point, in our DFT code (173 atoms): 31 s on one H100.", "r²SCAN saddle search and single point, in our DFT code, 11 runs (173 atoms): 13 to 20 s each on one H200.", "HSE06 saddle search and single point, in our DFT code, 12 runs (173 atoms): 29 to 41 s each on one H200.", "r²SCAN saddle search and single point, in our DFT code (173 atoms): 29 s on one H100.", "the molecule O₂ in each method, in our DFT code (2 atoms): 58 s on one H200.", "r²SCAN saddle search and single point, in our DFT code (173 atoms): 224 s on 8 vCPUs (AMD EPYC).", "single points in HSE06, DD-PBE0, HISS, with the search for lower states, in our DFT code (173 atoms): 42 s on one H100.", "the whole cell's rough r²SCAN force constants, by finite differences, in our DFT code (173 atoms): 175 s on one H100."]}